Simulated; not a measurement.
{"formula": "Pm3AuO6", "space_group": "P-1", "property": "Bader charges", "method": {"name": "r²SCAN, with Bader's analysis of the density", "program": "our DFT code", "known_error": "In our tests on ten compounds of lanthanides with 4f in the core, our DFT code's charge on the lanthanide was 0.03 to 0.08 e higher than VASP's, and no other element's differed by more."}, "notes": ["Sites are numbered by element in the order of the structure's list, and are given only where an element's atoms differ by 0.05 e or more.", "A Bader charge is not an oxidation state: in a salt it's usually smaller, and in an alloy it also counts how the atoms share the space.", "Our own script averages the atoms' charges, and gives any maximum of the density on a bond between two like atoms of a non-metal or metalloid to those atoms.", "The values leave out spin–orbit coupling.", "The remaining notes are on the crystal's structure and ground state.", "Pm is calculated as trivalent, with its 4f electrons held in the core, so their moment and levels are left out. Its PAW file is pslibrary's, regenerated with an added f projector that was set by agreement with VASP.", "The gap in r²SCAN is usually too narrow, but the 4f levels that are left out, above all Pr's and Tb's, can really lie inside a wide gap, and make the real one narrower still.", "The ground state's values with spin–orbit coupling are our DFT code's without it, plus the changes that VASP finds in r²SCAN, since our DFT code can't add it with our PAW files that hold 4f electrons in the core."], "values": {"mean_charges_e": {"Pm": 2.19, "Au": 1.09, "O": -1.28}, "charges_of_unlike_sites_e": {"O1": -1.2, "O2": -1.22, "O3": -1.42}, "mean_basin_volumes_Å3": {"Pm": 15.9, "Au": 18.3, "O": 13.6}}, "structure": {"cell": {"a": 3.774, "b": 5.659, "c": 7.086, "alpha": 90.95, "beta": 103.1, "gamma": 91.03}, "sites": [["Pm", "1a", 0, 0, 0], ["Pm", "2i", 0.3896, 0.4721, 0.7327], ["Au", "1b", 0, 0, 0.5], ["O", "2i", 0.1294, 0.7898, 0.2978], ["O", "2i", 0.1528, 0.2955, 0.38], ["O", "2i", 0.4852, 0.7446, 0.9814]], "relaxed_in": "r²SCAN", "starting_structure": "a guess, made by putting other elements into another crystal's structure, and relaxing or resizing it with learned potentials"}, "ground_state": {"method": "r²SCAN", "program": "our DFT code", "energy_above_hull_meV_per_atom": 0, "magnetic_order_without_4f_moments": "none"}, "run_times": {"this_property": ["Our DFT code, r²SCAN single point with Bader charges (10 atoms, 288 k-points): 13 s on 16 vCPUs (Intel Xeon)."]}}